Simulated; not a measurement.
{"reaction": "Rh(acac)(cod) + SiH4 → Rh(SiH3)(cod) + Hacac", "what": "Silylation in the gas: the SiH3 of SiH4 takes the place of acac on Rh, and that leaves with its H.", "abbreviations": {"Hacac": "acetylacetone (enol), C5H8O2", "acac": "acetylacetonate, C5H7O2", "cod": "1,5-cyclooctadiene, C8H12"}, "about": "One reaction of two uncharged molecules in the gas. The first is a precursor for atomic layer or chemical vapour deposition, a fragment of one or the product of its earlier exchanges, and the other a co-reactant, etchant, by-product or radical that it may meet. Such reactions run where doses overlap, and are only analogues of those on a surface. The reaction was listed by rule, so the same pair may react faster in another way, and its molecules may never have been made. Each is taken as a monomer, though some, such as BH3 and many of Al's, dimerise. Formulas show which atoms are joined, and no multiple bonds.", "method": {"program": "PySCF 2.15.1, in Gaussian basis sets with density fitting. Elements beyond Kr have scalar-relativistic core potentials, and lighter ones no relativity.", "search": "The learned potential OrbMol-v2 searched each molecule's shapes, conformers and spins. It sought the path from random guesses with the bonds half made, and by drawing the free molecules together, and followed each saddle down on both sides. Isomers of one complex are taken to interconvert freely.", "structures": "The lowest few forms of each molecule and the lowest path's saddles were relaxed in ωB97X-D3(BJ), in def2-TZVP with def2-SVP on C and H. So were that path's intermediates, and the reactants' complex and the deepest one where the potential binds them by over 34 kJ/mol, in one whole spin. That functional also gave the harmonic vibrations (by finite differences), the dipoles, the Mayer bond orders and the Hirshfeld charges, whose free atoms are spherical, spin-restricted Hartree–Fock ones.", "energies": "Single points on those structures in def2-TZVPD, with no counterpoise correction. ωB97M-V is the main method, and each molecule has the spin that is lowest in it. Open shells are unrestricted, and so is a singlet saddle, pair's complex or molecule with a partly filled d shell, where ωB97X-D3(BJ) finds that lower. Those states were tested for stability only in that functional, from which the others start. The d⁰ molecules of Cr, Ru and Os were tested too, unless a doubt says otherwise, but are taken as open shells only where all four functionals prefer that by 8 kJ/mol or more, since exact exchange favours it. Other singlet molecules are restricted and untested. r²SCAN has no exact exchange, and usually puts barriers too low. Spin–orbit coupling is left out, but for the levels of free O, OH and halogen atoms, which are from separate first-order PBE0 runs in our DFT code.", "thermal_terms": "Ideal gases at 1 bar, of rigid rotors with unscaled harmonic vibrations, each in one conformer. The entropy of modes under about 100 cm⁻¹ is damped by Grimme's formula. All the methods share these terms.", "rates": "Transition-state theory from the free reactants over each saddle, with Eckart's tunnelling. That is in series with their meeting, as hard spheres 5 Å across, and with the products' parting, by detailed balance with such a meeting (or for a single product, with its falling apart at kT/h). They're forward rates, in the limit of high pressure, with any complex in a steady state. An error of 10 kJ/mol changes one eightfold at 300 °C. The shared entropies' error can be tenfold too, and isn't in the spread."}, "known_errors": ["Against measurements on small molecules, ωB97M-V missed three of our five marks. Its reaction enthalpies are off by 7 kJ/mol on average (8%) in 27 cases with no transition metal, which passed, and by 20 (24%) in 14 with one, which missed. Its 16 rates of abstraction are off threefold on average, which passed. Its 12 other rates are off twentyfold, and their changes between like cases by 106%, which missed. The worst are its only two of transition metals: Ti(NMe2)4 with NH3 is ten million times too slow, for no known reason, and Fe(CO)4 with H2, which changes spin, 20,000 times too fast. Its 20 activation energies are off by 7 kJ/mol (42%), which missed. In that order CCSD(T), which lacks that Ti case, is off by 6%, 16%, elevenfold, eightfold and 21%. Four more cases have no calculated rate. Nearly all the rates are of silanes and germanes, and none is of Mo, W, Ru, Rh or Ir, nor of an exchange between centres, a silylation, an addition to an oxo or a transfer of O.", "In 47 random cases with a rate, most of them small, a separate search from other random starts gave one over ten times higher in 1 (2%), by 300,000 times, and over ten times lower in 2.", "DFT refines only the potential's lowest saddle for a stage, unless that fails. "], "molecules": {"Rh(acac)(cod)": {"spin": "singlet", "reacting_bonds": ["Rh–O 2.05 Å, order 0.35; summed over that group's 2 donor atoms, 0.70"], "charges_e": ["Rh +0.34"], "dipole_D": 0.47, "symmetry_number": 2}, "SiH4": {"spin": "singlet", "reacting_bonds": ["H–Si 1.48 Å, order 0.96"], "dipole_D": 0.0, "symmetry_number": 12}, "Rh(SiH3)(cod)": {"spin": "singlet", "reacting_bonds": ["Rh–Si 2.33 Å, order 0.93"], "charges_e": ["Rh +0.24"], "dipole_D": 4.22, "symmetry_number": 1}, "Hacac": {"spin": "singlet", "reacting_bonds": ["H–O 1.01 Å, order 0.86"], "dipole_D": 3.23, "symmetry_number": 1}}, "reaction_enthalpy_at_298_K_kJ_mol": {"ωB97M-V": 146.5, "PW6B95-D3(BJ)": 137.4, "PBE0-D3(BJ)": 128.6, "r²SCAN-D4": 148.0, "range": "19.4 kJ/mol, 14% of their mean size", "signs": "agree"}, "of_which_zero_point_kJ_mol": 4.5, "reaction_entropy_at_298_K_J_mol_K": 65.2, "ωB97M-V_reaction_free_energy_at_1_bar_kJ_mol": {"100 °C": 121.8, "200 °C": 114.7, "300 °C": 107.6, "400 °C": 100.3}, "paths": [{"whole_spin": "singlet", "tries": 176, "path": "The lowest found. A lower one may exist.", "stages": [{"saddle_between": "the reactants' complex and an intermediate that of the reacting bonds has only the old Rh–O and the new Rh–Si, by descents in DFT", "imaginary_mode_cm-1": "69i", "enthalpy_over_the_free_reactants_at_298_K_kJ_mol": {"ωB97M-V": 28.3, "PW6B95-D3(BJ)": 30.4, "PBE0-D3(BJ)": 24.0, "r²SCAN-D4": 19.7, "range": "10.7 kJ/mol, 42% of their mean size", "signs": "agree"}, "of_which_zero_point_kJ_mol": 7.7, "entropy_at_298_K_J_mol_K": -147.3, "parting": ["Rh–O 2.04 Å, order 0.40; summed over that group's 2 donor atoms, 0.70", "H–Si 1.58 Å, order 0.66"], "forming": ["Rh–Si 2.55 Å, order 0.45", "H–O 2.60 Å, order 0.00"], "other_bonds_between_the_two": ["Rh–H 1.79 Å, order 0.30"], "charge_on_the_first_reactants_atoms_e": 0.08, "structure_Å": "Rh 0.00 0.00 0.00; C 1.60 -0.03 -4.02; H 1.60 -0.75 -4.85; H 2.64 0.25 -3.78; H 1.08 0.89 -4.33; C 0.94 -0.58 -2.78; O 0.91 0.26 -1.81; C 0.46 -1.90 -2.79; H 0.59 -2.45 -3.72; C -0.07 -2.61 -1.68; C -0.39 -4.08 -1.86; H -1.44 -4.25 -1.60; H -0.21 -4.43 -2.89; H 0.22 -4.67 -1.16; O -0.30 -2.14 -0.54; C 1.85 0.27 0.91; H 2.62 -0.04 0.20; C 1.23 1.53 0.65; H 1.59 2.07 -0.23; C 0.60 2.42 1.71; H 1.38 2.92 2.32; H 0.06 3.22 1.19; C -0.37 1.65 2.61; H 0.13 1.28 3.52; H -1.17 2.32 2.96; C -1.01 0.47 1.89; H -2.07 0.58 1.65; C -0.51 -0.83 1.91; H -1.22 -1.63 1.66; C 0.77 -1.29 2.57; H 1.01 -2.28 2.14; H 0.60 -1.45 3.65; C 1.95 -0.34 2.31; H 2.89 -0.90 2.40; H 1.99 0.45 3.07; Si -1.64 1.67 -1.02; H -2.59 1.60 -2.18; H -2.39 2.30 0.09; H -0.55 2.56 -1.46; H -1.59 0.10 -0.82"}, {"saddle_between": "an intermediate that of the reacting bonds has only the old Rh–O and the new Rh–Si and the products' complex, by descents on the potential, whose saddle is like this one", "imaginary_mode_cm-1": "182i", "enthalpy_over_the_free_reactants_at_298_K_kJ_mol": {"ωB97M-V": 104.8, "PW6B95-D3(BJ)": 104.6, "PBE0-D3(BJ)": 91.2, "r²SCAN-D4": 87.3, "range": "17.5 kJ/mol, 18% of their mean size", "signs": "agree"}, "of_which_zero_point_kJ_mol": -1.8, "entropy_at_298_K_J_mol_K": -123.8, "parting": ["Rh–O 2.01 Å, order 0.38; summed over that group's 2 donor atoms, 0.44", "H–Si 2.25 Å, order 0.12"], "forming": ["Rh–Si 2.28 Å, order 0.94", "H–O 1.70 Å, order 0.10"], "other_bonds_between_the_two": ["Rh–H 1.52 Å, order 0.72"], "charge_on_the_first_reactants_atoms_e": 0.12, "structure_Å": "Rh 0.00 0.00 0.00; C 2.88 -1.10 -4.16; H 3.19 -2.14 -4.36; H 3.76 -0.48 -3.96; H 2.36 -0.73 -5.06; C 1.93 -1.05 -2.97; O 2.26 -0.33 -2.01; C 0.75 -1.87 -3.09; H 0.66 -2.39 -4.05; C -0.27 -2.14 -2.19; C -1.37 -3.09 -2.61; H -2.33 -2.54 -2.62; H -1.20 -3.53 -3.60; H -1.46 -3.89 -1.86; O -0.42 -1.70 -0.99; C 1.08 1.62 0.86; H 1.27 2.37 0.08; C -0.23 1.60 1.36; H -0.92 2.34 0.96; C -0.69 1.00 2.68; H -0.70 1.79 3.46; H -1.74 0.69 2.55; C 0.13 -0.21 3.18; H 1.06 0.13 3.66; H -0.45 -0.71 3.97; C 0.44 -1.22 2.10; H -0.28 -2.04 1.96; C 1.58 -1.27 1.35; H 1.69 -2.12 0.68; C 2.73 -0.29 1.37; H 3.23 -0.38 0.40; H 3.47 -0.61 2.14; C 2.34 1.18 1.60; H 3.18 1.80 1.26; H 2.23 1.39 2.68; Si -0.96 1.29 -1.62; H -0.81 0.80 -3.01; H 1.02 0.37 -1.07; H -2.43 1.33 -1.33; H -0.51 2.72 -1.60"}], "lowest_complexes_found": [{"what": "an intermediate that of the reacting bonds has only the old Rh–O and the new Rh–Si", "enthalpy_over_the_free_reactants_at_298_K_kJ_mol": {"ωB97M-V": 14.1, "PW6B95-D3(BJ)": 24.2, "PBE0-D3(BJ)": 17.8, "r²SCAN-D4": 9.3, "range": "14.9 kJ/mol, 91% of their mean size", "signs": "agree"}, "entropy_at_298_K_J_mol_K": -138.2, "parting": ["Rh–O 2.05 Å, order 0.37; summed over that group's 2 donor atoms, 0.69", "H–Si 2.18 Å, order 0.19"], "forming": ["Rh–Si 2.31 Å, order 0.92", "H–O 2.62 Å, order 0.00"], "other_bonds_between_the_two": ["Rh–H 1.56 Å, order 0.76"], "charge_on_the_first_reactants_atoms_e": 0.19}]}], "rates": {"°C": [100, 200, 300, 400], "log10_rate_constant_cm3_per_molecule_and_s": {"ωB97M-V": [-27.7, -24.4, -22.3, -20.8], "PW6B95-D3(BJ)": [-27.6, -24.4, -22.3, -20.7], "PBE0-D3(BJ)": [-25.7, -22.9, -21.0, -19.7], "r²SCAN-D4": [-26.8, -22.7, -20.7, -19.4], "range": [2.0, 1.7, 1.6, 1.4]}, "ωB97M-V_log10_chance_per_collision": [-18.3, -15.1, -13.0, -11.5], "ωB97M-V_limited_at_300_°C_by": "a saddle", "ωB97M-V_tunnelling_factor_at_the_highest_saddle": [1.0, 1.0, 1.0, 1.0]}, "run_times": ["search over shapes, conformers and spins, with the learned potential OrbMol-v2, 2 runs (25 to 35 atoms): 74 to 163 s each on 16 vCPUs (AMD EPYC).", "ωB97X-D3(BJ) relaxations and vibrations, and single points in four functionals, in PySCF (35 atoms): 6,096 s on 16 vCPUs (AMD EPYC).", "search over shapes, conformers and spins, with the learned potential OrbMol-v2, 2 runs (5 to 15 atoms): 13 to 67 s each on 4 vCPUs (AMD EPYC, Intel Xeon).", "ωB97X-D3(BJ) relaxations and vibrations, and single points in four functionals, in PySCF (5 atoms): 24 s on 4 vCPUs (AMD EPYC).", "ωB97X-D3(BJ) relaxations and vibrations, and single points in four functionals, in PySCF, 2 runs (15 to 25 atoms): 399 to 3,254 s each on 8 vCPUs (AMD EPYC).", "search for a reaction's path, with the learned potential OrbMol-v2, 2 runs (40 atoms): 1,692 to 3,587 s each on 16 vCPUs (AMD EPYC, Intel Xeon).", "ωB97X-D3(BJ) saddle search and vibrations, and single points in four functionals, in PySCF, 2 runs (40 atoms): 6,010 to 13,324 s each on 32 vCPUs (AMD EPYC).", "ωB97X-D3(BJ) relaxation of a complex, its vibrations, and single points in four functionals, in PySCF (40 atoms): 8,594 s on 32 vCPUs (AMD EPYC)."]}